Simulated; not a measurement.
{"property": "how strain changes a point defect's energies", "host": "hexagonal La2O3", "formula": "La2O3", "defect": "Cu on a site of La", "symbol": "Cu_La", "method": "Plane-wave PAW DFT, in a supercell of 120 sites with one k-point away from Γ, Gaussian smearing of 0.01 eV and no symmetry, at 0 K and without vibrations, dispersion or spin–orbit coupling. Each charge starts from its own lowest site, structure and spin, which a search of many sites, rebonded shapes and random moves had found in r²SCAN and HSE06, without strain. HSE06 relaxed the atoms to 0.005 eV/Å without strain, and to 0.01 at each strain of the series. DD-r²SCAN and r²SCAN each moved the atoms again, without strain. Each method has its own lattice and elastic constants, and its cutoff's middle is 510 eV in HSE06, 570 eV in DD-r²SCAN and 570 eV in r²SCAN. DD-r²SCAN is a dielectric-dependent global hybrid on r²SCAN, whose 22.5% of exact exchange is the inverse of r²SCAN's optical permittivity. Each relaxed cell was searched for lower electronic states, with an open shell's net spin held. A strained one starts from the unstrained structure and magnetic order, so another form may come lower under strain. Dipoles come from the stress less the perfect supercell's, averaged over the defect's own symmetry. Charged formation energies have Kumagai and Oba's correction, with r²SCAN's static permittivity and its slope in the strain. Their dipoles take the band edge's own slope, in place of the program's estimated offset.", "known_error": "Against measurements, and as a share of their mean size, HSE06 missed the volumes of 12 dopants in Si, Ge, GaAs and diamond by 20% on average, the pressure shifts of 16 levels in Si, Ge, GaAs and InP by 19%, and the traceless dipoles of 6 defects in Si and diamond by 26%, with every clear sign right. Most of those levels' shifts are largely the band's own. No other host was checked, and so no oxide or nitride.", "definitions": "Strain and stress are positive in tension. The conventional cell's a lies along x and its b in the plane of x and y, and tensors are listed as xx, yy, zz, yz, xz and xy. The elastic dipole is minus the formation energy's slope in the strain, with the atoms' chemical potentials fixed. The relaxation volume is that energy's slope in the pressure, where 1 Å³ is 6.24 meV/GPa. It's the crystal's change of volume at a fixed number of sites. An atom's listed neighbours are only its nearest, and may leave out bonds that are over about a tenth longer. A charged defect's values depend on where its electrons go, and have the Fermi level tied to the valence band's top unless they name the conduction band. Where a strain splits either edge, dipoles and slopes take its mean, while the series takes the highest valence state and the lowest conduction one. In this host two valleys of the valence band's top are nearly level, so its slope is a blend of theirs. Under biaxial strain the crystal is a film on the named plane with a free face, and under uniaxial stress a bar along the named direction with free sides, both by linear elasticity. Slopes are for the printed orientation under each equivalent plane or direction. The series takes at each sign the one that lowers the energy most, as if the defect could turn. Each charge is oriented and turned by itself, so the difference of two charges' printed slopes needn't be a level's. The values hold only for the printed form and its copies under the host's symmetry. Any form on an unlike site or along an unlike bond wasn't strained, though it can lie close in energy and have slopes of the other sign.", "notes": ["By the search it can also take the charge +1 and +2, at which it wasn't strained.", "All the methods share a supercell and k-point that needn't have the host's symmetry. Where an unpaired electron has nearly equal orbitals to choose from, that can pick one or turn the dipole.", "At a biaxial strain of -2% in HSE06, the charge -1 may have changed its form, as an atom moved 0.71 Å and its energy is 33 meV lower than the stresses account for."], "host_crystal": {"space_group": "P-3m1", "a_b_c_Å": {"HSE06": [3.919, 3.919, 6.139], "DD-r²SCAN": [3.923, 3.923, 6.111], "r²SCAN": [3.935, 3.935, 6.127]}, "volume_per_atom_Å3": {"HSE06": 16.33, "DD-r²SCAN": 16.29, "r²SCAN": 16.43}, "bulk_modulus_GPa": {"HSE06": 117, "DD-r²SCAN": 121, "r²SCAN": 116}, "elastic_constants_in_HSE06_GPa": {"C11": 215, "C12": 127, "C13": 83, "C14": 35, "C24": -35, "C33": 138, "C44": 63, "C56": 35, "C66": 44}, "band_gap_eV": {"HSE06": 5.28, "DD-r²SCAN": 6.05, "r²SCAN": 4.23}, "gap_under_pressure_meV_per_GPa": {"HSE06": 5.2, "DD-r²SCAN": 3.0, "r²SCAN": 1.8}, "dipole_to_add_per_unit_charge_for_the_conduction_band_in_HSE06_eV": [3.6, 3.6, -1.3, 0.0, 0.0, 0.0]}, "states": [{"charge": 0, "net_spin_μB": 0, "structure_in_HSE06": {"point_group_within_0.1_Å": "1", "in_words": "One Cu has 4 O at 1.83 to 1.88 Å, and lies 1.09 Å from a site of La, which in the perfect crystal has 7 neighbours at a mean 2.53 Å. The host's other largest moves are O by 0.52 Å, O by 0.37 Å, O by 0.35 Å and O by 0.31 Å.", "nearest_atoms_Å": ["Cu 0.00 0.00 0.00", "O 0.80 -1.64 -0.12", "O -1.02 1.52 -0.10", "O 0.69 0.40 -1.68", "O -0.90 -0.52 1.57", "O 0.81 3.05 2.16", "O 3.06 -0.88 2.15"]}, "Bader_charges_and_volumes_in_HSE06": "Cu +1.28 e and 11.4 Å³; the perfect host's La +2.13 e and 18.6 Å³; the perfect host's O -1.42 e and 14.8 Å³", "elastic_dipole_eV": {"HSE06": [-0.2, -0.6, -4.3, 2.3, 4.0, 0.8], "DD-r²SCAN": [-1.5, -1.9, -5.8, 2.4, 4.3, 0.7], "r²SCAN": [-1.2, -1.5, -5.6, 2.3, 4.1, 0.7]}, "relaxation_volume_Å3": {"HSE06": -3.9, "DD-r²SCAN": -5.7, "r²SCAN": -5.6}, "slopes_of_the_formation_energy": {"meV_per_%_of_biaxial_strain": {"(0 0 1)": {"HSE06": -44, "DD-r²SCAN": -38, "r²SCAN": -44}}, "meV_per_%_of_strain_under_uniaxial_stress": {"[1 0 0]": {"HSE06": 10, "DD-r²SCAN": 9, "r²SCAN": 8}, "[1 1 0]": {"HSE06": 4, "DD-r²SCAN": 4, "r²SCAN": 2}, "[0 1 0]": {"HSE06": -37, "DD-r²SCAN": -35, "r²SCAN": -35}}}}, {"charge": -1, "net_spin_μB": 1, "structure_in_HSE06": {"point_group_within_0.04_Å": "1", "in_words": "One Cu has 4 O at 1.92 to 2.14 Å, and lies 1.04 Å from a site of La, which in the perfect crystal has 7 neighbours at a mean 2.53 Å. The host's other largest moves are O by 0.35 Å and O by 0.33 Å. The largest moments, in μB, are 0.68 on Cu and 0.10 on O.", "nearest_atoms_Å": ["Cu 0.00 0.00 0.00", "O 0.78 -1.74 -0.17", "O -1.12 1.55 -0.15", "O 0.71 0.41 -1.88", "O -1.10 -0.64 1.72", "O 0.80 3.02 2.10", "O 3.03 -0.87 2.10"]}, "Bader_charges_and_volumes_in_HSE06": "Cu +1.14 e and 12.9 Å³", "elastic_dipole_eV": {"HSE06": [0.3, 0.4, -3.7, 2.1, 3.8, 0.0], "DD-r²SCAN": [-0.8, -0.5, -5.1, 2.2, 4.0, -0.1], "r²SCAN": [0.0, 0.2, -5.4, 2.1, 3.8, 0.0]}, "relaxation_volume_Å3": {"HSE06": -3.0, "DD-r²SCAN": -4.6, "r²SCAN": -4.7}, "relaxation_volume_with_the_Fermi_level_at_the_conduction_band_Å3": {"HSE06": -3.8, "DD-r²SCAN": -5.1, "r²SCAN": -5.0}, "slopes_of_the_formation_energy": {"meV_per_%_of_biaxial_strain": {"(0 0 1)": {"HSE06": -53, "DD-r²SCAN": -51, "r²SCAN": -71}}, "meV_per_%_of_strain_under_uniaxial_stress": {"[1 0 0], [1 1 0]": {"HSE06": 11, "DD-r²SCAN": 9, "r²SCAN": 4}, "[0 1 0]": {"HSE06": -49, "DD-r²SCAN": -48, "r²SCAN": -49}}}}, {"charge": -2, "net_spin_μB": 0, "structure_in_HSE06": {"point_group_within_0.1_Å": "m", "in_words": "One Cu has 2 O at 1.85 Å, and lies 1.04 Å from a site of La, which in the perfect crystal has 7 neighbours at a mean 2.53 Å. The host's other largest moves are O by 1.00 Å, O by 0.37 Å, O by 0.37 Å and O by 0.34 Å.", "nearest_atoms_Å": ["Cu 0.00 0.00 0.00", "O 1.09 1.49 -0.13", "O -0.75 -1.69 -0.14", "O -0.77 0.46 -2.88", "O -0.75 3.05 2.17", "O -2.98 -0.88 -4.17", "O -0.74 3.03 -4.20"]}, "Bader_charges_and_volumes_in_HSE06": "Cu +0.59 e and 17.2 Å³", "elastic_dipole_eV": {"HSE06": [6.9, 6.6, 4.8, 0.0, -0.1, -0.2], "DD-r²SCAN": [5.7, 5.3, 3.4, 0.1, -0.1, -0.3], "r²SCAN": [6.5, 6.2, 2.3, 0.0, -0.1, -0.3]}, "relaxation_volume_Å3": {"HSE06": 7.6, "DD-r²SCAN": 5.5, "r²SCAN": 5.2}, "relaxation_volume_with_the_Fermi_level_at_the_conduction_band_Å3": {"HSE06": 5.9, "DD-r²SCAN": 4.5, "r²SCAN": 4.6}, "slopes_of_the_formation_energy": {"meV_per_%_of_biaxial_strain": {"(0 0 1)": {"HSE06": -77, "DD-r²SCAN": -68, "r²SCAN": -98}}, "meV_per_%_of_strain_under_uniaxial_stress": {"[1 0 0], [0 1 0]": {"HSE06": -15, "DD-r²SCAN": -15, "r²SCAN": -21}, "[1 1 0]": {"HSE06": -9, "DD-r²SCAN": -9, "r²SCAN": -14}}}}], "levels": [{"transition": "(0/-1)", "above_the_valence_band_eV": {"HSE06": 1.52, "DD-r²SCAN": 1.84, "r²SCAN": 1.25}, "growth_of_its_distance_from_the_valence_band_meV_per_GPa": {"HSE06": 6, "DD-r²SCAN": 7, "r²SCAN": 5}, "growth_of_its_distance_from_the_conduction_band_meV_per_GPa": {"HSE06": -1, "DD-r²SCAN": -4, "r²SCAN": -3}}, {"transition": "(-1/-2)", "above_the_valence_band_eV": {"HSE06": 2.52, "DD-r²SCAN": 3.23, "r²SCAN": 1.85}, "growth_of_its_distance_from_the_valence_band_meV_per_GPa": {"HSE06": 66, "DD-r²SCAN": 63, "r²SCAN": 62}, "growth_of_its_distance_from_the_conduction_band_meV_per_GPa": {"HSE06": -60, "DD-r²SCAN": -60, "r²SCAN": -60}}], "agreement_of_the_methods": "Each of the defect's volumes and slopes has 3 methods. Of the 18 that aren't close to zero, they agree on every sign, and their range is a median 27% of the largest size. They agree on the order of the charges' volumes.", "series_in_HSE06": {"hydrostatic_pressure": {"volume_change_%": [-1.5, 0.0, 1.5], "pressure_GPa": [1.81, 0.0, -1.7], "band_gap_eV": [5.284, 5.28, 5.272], "charge_0": {"change_in_formation_energy_meV": [-52, 0, 32], "mean_distance_from_Cu_to_its_4_nearest_O_Å": [1.847, 1.85, 1.854]}, "charge_-1": {"change_in_formation_energy_meV": [-45, 0, 28], "mean_distance_from_Cu_to_its_4_nearest_O_Å": [1.998, 2.005, 2.009]}, "charge_-2": {"change_in_formation_energy_meV": [67, 0, -89], "mean_distance_from_Cu_to_its_2_nearest_O_Å": [1.854, 1.854, 1.853]}, "(0/-1)_above_the_valence_band_eV": [1.524, 1.517, 1.513], "(-1/-2)_above_the_valence_band_eV": [2.636, 2.524, 2.408]}, "biaxial_strain_on_(0 0 1)": {"strain_%": [-2.0, -1.0, 0.0, 1.0, 2.0], "stress_GPa": [-5.24, -2.52, 0.0, 2.3, 4.39], "volume_change_per_unit_strain": 0.79, "band_gap_eV": [5.377, 5.353, 5.28, 5.163, 5.05], "rise_of_the_valence_top_beyond_its_mean_slope_meV": [62, 15, 0, 29, 56], "charge_0": {"change_in_formation_energy_meV": [35, 31, 0, -58, -147], "mean_distance_from_Cu_to_its_4_nearest_O_Å": [1.845, 1.848, 1.85, 1.853, 1.855]}, "charge_-1": {"change_in_formation_energy_meV": [-116, 23, 0, -96, -220], "mean_distance_from_Cu_to_its_4_nearest_O_Å": [2.244, 2.012, 2.005, 2.001, 1.999]}, "charge_-2": {"change_in_formation_energy_meV": [-34, 30, 0, -149, -327], "mean_distance_from_Cu_to_its_2_nearest_O_Å": [1.842, 1.847, 1.854, 1.861, 1.869]}, "(0/-1)_above_the_valence_band_eV": [1.365, 1.509, 1.517, 1.479, 1.444], "(-1/-2)_above_the_valence_band_eV": [2.607, 2.532, 2.524, 2.471, 2.418]}, "uniaxial_stress_along_[1 0 0]_unless_another_is_named": {"strain_%": [-1.0, 0.0, 1.0], "stress_GPa": [-0.83, 0.0, 0.81], "volume_change_per_unit_strain": 0.13, "band_gap_eV": [5.257, 5.28, 5.249], "rise_of_the_valence_top_beyond_its_mean_slope_meV": [35, 0, 14], "charge_0": {"direction": ["[1 0 0]", null, "[0 1 0]"], "change_in_formation_energy_meV": [-14, 0, -41], "mean_distance_from_Cu_to_its_4_nearest_O_Å": [1.851, 1.85, 1.853]}, "charge_-1": {"direction": ["[1 0 0]", null, "[0 1 0]"], "change_in_formation_energy_meV": [-50, 0, -67], "mean_distance_from_Cu_to_its_4_nearest_O_Å": [2.006, 2.005, 2.006]}, "charge_-2": {"direction": ["[1 1 0]", null, "[1 0 0]"], "change_in_formation_energy_meV": [-73, 0, -57], "mean_distance_from_Cu_to_its_2_nearest_O_Å": [1.845, 1.854, 1.851]}, "(0/-1)_above_the_valence_band_eV": [1.481, 1.517, 1.491], "(-1/-2)_above_the_valence_band_eV": [2.501, 2.524, 2.535]}}, "run_times": ["HSE06 relaxation and search for lower states of the perfect supercell, in the DFT code (120 atoms): 48 s on one H200.", "HSE06 relaxation and search for lower states, in the DFT code, 4 runs (120 atoms): 35 to 41 s each on one H200.", "HSE06 relaxations and searches for lower states under strain of the perfect supercell, in the DFT code, 5 runs (120 atoms): 47 to 87 s each on one H200.", "HSE06 relaxations and searches for lower states under strain, in the DFT code (120 atoms): 221 s on one H100.", "HSE06 relaxations and searches for lower states under strain, in the DFT code, 2 runs (120 atoms): 221 to 234 s each on one H200.", "DD-r²SCAN relaxation and search for lower states of the perfect supercell, in the DFT code (120 atoms): 39 s on one H200.", "DD-r²SCAN relaxation and search for lower states, in the DFT code, 3 runs (120 atoms): 46 to 52 s each on one H200.", "r²SCAN relaxation and search for lower states of the perfect supercell, in the DFT code (120 atoms): 177 s on 8 vCPUs (AMD EPYC).", "r²SCAN relaxation and search for lower states, in the DFT code, 3 runs (120 atoms): 336 to 390 s each on 8 vCPUs (AMD EPYC)."]}